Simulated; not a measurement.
{"series": "Pairs of an interstitial H with a defect between the sites in SiGe ordered as zinc blende, at the charge 0", "what_changes": "the partner", "about": "These values are gathered from the members' own records, and the series may have further members that aren't given here. A pair of members is compared in the methods that have both. The methods disagree on it if two put it in opposite orders, each by more than any stated margin, and it's otherwise too close to tell if one is within that margin. Signs are counted likewise. A percentage is null where the mean size is within the margin. Agreement between methods doesn't show that they're right.", "quantities": [{"quantity": "the relaxation volume, in Å³", "methods_and_checks": ["Plane-wave PAW DFT, from supercells' stresses, with each method on its own lattice. Against measurements, and as a share of their mean size, HSE06 missed the volumes of 12 dopants in Si, Ge, GaAs and diamond by 20% on average, the pressure shifts of 16 levels in Si, Ge, GaAs and InP by 19%, and the traceless dipoles of 6 defects in Si and diamond by 26%, with every clear sign right. Most of those levels' shifts are largely the band's own. No other host was checked, and so no oxide or nitride."], "members": [{"member": "an interstitial F", "HSE06": 17.4, "DD-r²SCAN": 17.3, "r²SCAN": 17.5}, {"member": "an interstitial H", "HSE06": 5.1, "DD-r²SCAN": 5.4, "r²SCAN": 5.5}], "agreement": {"margin": 0.7, "all methods": {"on_each_member's_sign": {"agree": 2, "disagree": 0}, "on_each_pair's_order": {"agree": 1, "disagree": 0}}, "DD-r²SCAN against HSE06": {"on_each_member's_sign": {"agree": 2, "disagree": 0}, "on_each_pair's_order": {"agree": 1, "disagree": 0}, "mean_difference": 0.1, "mean_absolute_difference_as_percent_of_the_mean_size": 1.8, "mean_absolute_difference_in_changes_between_members_as_percent_of_their_mean_size": 3.3}, "r²SCAN against HSE06": {"on_each_member's_sign": {"agree": 2, "disagree": 0}, "on_each_pair's_order": {"agree": 1, "disagree": 0}, "mean_difference": 0.25, "mean_absolute_difference_as_percent_of_the_mean_size": 2.2, "mean_absolute_difference_in_changes_between_members_as_percent_of_their_mean_size": 2.4}}}]}